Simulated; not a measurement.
{"material": "P4₁2₁2 TeO₂(101) on F-43m SiC(110)", "family": "junctions of semiconductors and insulators", "design": {"substrate": "SiC", "film": "TeO2", "fit": 1}, "method": "One abrupt interface between two stoichiometric slabs in vacuum, at 0 K, with the film strained to the substrate. Indices are on the axes of each space group's standard setting. Each crystal was relaxed beforehand in r²SCAN+rVV10 in VASP. The learned potential PET-MAD ranked its faces and endings, and with D3 chose the arrangement, and but for magnetic metals and some other magnets set the film's thinning and inner displacements and each slab's far face, which DFT holds as they are. r²SCAN+rVV10 in our DFT code (PAW, 480 eV, dipole correction) relaxed up to 6 Å on each side of the interface, and the same atoms of each slab alone, for up to three pairs of endings. The values are those of the pair with the highest work of separation less the cost of its two cuts, which is the potential's less what the bare slabs gain in DFT. Band edges are those of the unstrained bulk crystals in HSE06, plus any spin–orbit shift from r²SCAN in VASP, lined up by the atoms' potentials in each slab's middle, and followed to the interface along any field there.", "check_against_measurements": {"summary": "The valence offsets were compared with published measurements on 103 pairs, whatever face was measured, and the conduction offsets on 40, many of them derived from measured gaps. They were 0.91 and 0.93 eV off (root mean square). Half of the valence offsets were within 0.38 eV, but 19 missed by over 1 eV, and the worst by 3.9 eV. Sorted afterwards, those with a face that is said to be made neutral by a partly filled plane, or with a warning of a field, did no better than predicting no change, and those with a gap of over 6 eV were about 1.2 eV off. The work and the dipole are unchecked. About a fifth of the library was added after this comparison: most of its magnets, ordered alloys and semimetals, every crystal of over 24 atoms, and those with Pr, Nd or a noble gas.", "properties": {"valence offset": {"bar": "missed, with a mean error in a change of 0.92 eV, against a bar of 0.35 and 1.76 for predicting no change", "least_change_taken_as_resolved": "0.95 eV"}, "conduction offset": {"bar": "missed, with a mean error in a change of 0.70 eV, against a bar of 0.35 and 1.42 for predicting no change", "least_change_taken_as_resolved": "0.95 eV"}}}, "known_limit": "Our DFT code often warns that a k-mesh, which is shifted off Γ, lacks the crystal's symmetry. For 107 bulk crystals with that warning, the HSE06 gaps were within 0.1 eV of VASP's. Its effect on the slabs is untested.", "warnings": ["Nothing tests how far the two crystals would react in time, or whether this interface could be grown. Other faces, endings or oxygen contents can give very different values."], "caution": "Some of these results are doubtful; see the notes after them.", "substrate": {"formula": "SiC", "space_group": "F-43m", "lattice_lengths_A": [4.35, 4.35, 4.35], "face": "(110)", "cells_in_the_ending": 1, "outer_planes_before_relaxing": "SiC, SiC at 1.5 Å", "on_the_relaxed_bare_face": "each element's outermost atom lies at a depth of 0.0 Å for C and 0.2 Å for Si", "hse06_gap_eV": 2.22, "r2scan_rvv10_gap_without_spin_orbit_coupling_eV": 1.68, "spin_orbit_coupling_included": false, "bare_ionisation_energy_eV": 6.71, "bare_electron_affinity_eV": 4.49}, "film": {"formula": "TeO2", "space_group": "P4_12_12", "lattice_lengths_A": [4.776, 4.776, 7.6], "face": "(101)", "cells_in_the_ending": 1, "outer_planes_before_relaxing": "TeO₂, TeO at 0.9 Å, O at 1.2 Å, TeO at 1.7 Å", "on_the_relaxed_bare_face": "each element's outermost atom lies at a depth of 0.0 Å for O and 0.2 Å for Te", "note": "The lattice lengths are the unstrained crystal's, and the bare levels the strained film's.", "hse06_gap_eV": 4.13, "r2scan_rvv10_gap_without_spin_orbit_coupling_eV": 3.46, "spin_orbit_coupling_included": true, "bare_ionisation_energy_eV": 7.11, "bare_electron_affinity_eV": 2.98}, "fit": "2 cells of TeO₂(101) on 6 of SiC(110), with [10-1] along [001], in 80.3 Å² and 264 atoms; the film is strained by −3.1% and −3.4% in the plane and +2.3% along its normal", "values": {"valence_offset_eV": -1.3, "conduction_offset_eV": 0.6, "work_of_separation_J_per_m2": 2.15, "shortest_distance_across_A": 1.65, "interface_dipole_eV": -0.91, "alignment": "straddling (type I), with the lower conduction edge in SiC and the higher valence edge in SiC"}, "standard_errors": {}, "definitions": {"valence_offset_eV": "The film's valence edge less the substrate's.", "conduction_offset_eV": "The film's conduction edge less the substrate's.", "work_of_separation_J_per_m2": "The energy to part the interface into two relaxed slabs, with the film still strained.", "shortest_distance_across_A": "The shortest distance between an atom of the substrate and one of the film.", "interface_dipole_eV": "How far joining raises the film's levels against the substrate's, from where a common vacuum level puts them."}, "search": ["the learned potential PET-MAD, with D3's dispersion, relaxed 32 placings, and has a work of separation of 2.17 J/m² for this one", "SiC ends, before relaxing and in one cell of its face, in SiC, SiC at 1.5 Å", "TeO₂ ends, before relaxing and in one cell of its face, in TeO₂, TeO at 0.9 Å, O at 1.2 Å, TeO at 1.7 Å", "TeO₂ is chiral, and the search may have laid it in either hand"], "other_endings": [], "bonding": "shortest distance across 1.65 Å (O–Si, the film's atom first); contacts within 1.17 times their covalent radii and 0.7 Å of both atoms' shortest: O–Si 6.2 per nm² at 1.65–1.68 Å, Te–C 5.0 per nm² at 2.15–2.43 Å", "structure": {"cell_A": [[0.0, 8.701, 0.0], [-9.228, 0.0, 0.0], [0.0, 0.0, 51.84]], "symbols": "Si C Si C Si C Si C Si C Si C Si C Si C Si C Si C Si C Si C Si C Si C Si C Si C Si C Si C Si C Si C Si C Si C Si C Si C Si C Si C Si C Si C Si C Si C Si C Si C Si C Si C Si C Si C Si C Si C Si C Si C Si C Si C Si C Si C Si C Si C Si C Si C Si C Si C Si C Si C Si C Si C Si C Si C Si C Si C Si C Si C Si C Si C Si C Si C Si C Si C Si C Si C Si C Si C Si C Si C Te O O O Te O O Te O O O Te Te O O O Te O O Te O O O Te Te O O O Te O O Te O O O Te Te O O O Te O O Te O O O Te Te O O O Te O O Te O O O Te Te O O O Te O O Te O O O Te Te O O O Te O O Te O O O Te Te O O O Te O O Te O O O Te Te O O O Te O O Te O O O Te Te O O O Te O O Te O O O Te", "substrate_atoms": 144, "positions_from_the_learned_potential_A": [[-4.62, 1.95, 6.95], [-6.15, 1.13, 6.71], [-6.15, 0.0, 8.18], [-4.62, 3.29, 8.22], [-4.62, 2.17, 9.79], [-6.15, 1.08, 9.76], [-6.15, 0.0, 11.3], [-4.62, 3.27, 11.31], [-4.61, 2.18, 12.84], [-6.15, 1.09, 12.84], [-6.15, 0.0, 14.38], [-4.61, 3.26, 14.38], [-4.61, 2.18, 15.92], [-6.15, 1.09, 15.92], [-6.15, 0.0, 17.46], [-4.61, 3.26, 17.46], [-4.62, 2.17, 18.98], [-6.17, 1.09, 18.98], [-6.16, 0.01, 20.53], [-4.63, 3.26, 20.49], [-4.65, 2.18, 22.04], [-6.14, 1.05, 22.09], [-6.13, 8.62, 23.61], [-4.67, 3.3, 23.48], [-4.62, 6.3, 6.95], [-6.15, 5.48, 6.71], [-6.15, 4.35, 8.18], [-4.62, 7.64, 8.22], [-4.62, 6.52, 9.79], [-6.15, 5.43, 9.76], [-6.15, 4.35, 11.3], [-4.62, 7.62, 11.31], [-4.61, 6.53, 12.84], [-6.15, 5.44, 12.84], [-6.15, 4.35, 14.38], [-4.61, 7.61, 14.38], [-4.61, 6.53, 15.92], [-6.15, 5.44, 15.92], [-6.15, 4.35, 17.46], [-4.61, 7.61, 17.46], [-4.62, 6.54, 18.99], [-6.17, 5.45, 18.97], [-6.16, 4.36, 20.48], [-4.61, 7.65, 20.5], [-4.58, 6.57, 22.05], [-6.15, 5.53, 21.93], [-6.09, 4.43, 23.36], [-4.58, 7.65, 23.55], [-1.54, 1.95, 6.95], [-3.08, 1.13, 6.71], [-3.08, 0.0, 8.18], [-1.54, 3.29, 8.22], [-1.54, 2.17, 9.79], [-3.08, 1.08, 9.76], [-3.08, 0.0, 11.3], [-1.54, 3.27, 11.31], [-1.54, 2.18, 12.84], [-3.08, 1.09, 12.84], [-3.08, 0.0, 14.38], [-1.54, 3.26, 14.38], [-1.54, 2.18, 15.92], [-3.08, 1.09, 15.92], [-3.08, 0.0, 17.46], [-1.54, 3.26, 17.46], [-1.54, 2.18, 18.99], [-3.07, 1.1, 18.99], [-3.08, 0.03, 20.53], [-1.52, 3.26, 20.52], [-1.5, 2.19, 22.1], [-3.07, 1.18, 22.03], [-3.17, 0.11, 23.52], [-1.51, 3.28, 23.57], [-1.54, 6.3, 6.95], [-3.08, 5.48, 6.71], [-3.08, 4.35, 8.18], [-1.54, 7.64, 8.22], [-1.54, 6.52, 9.79], [-3.08, 5.43, 9.76], [-3.08, 4.35, 11.3], [-1.54, 7.62, 11.31], [-1.54, 6.53, 12.84], [-3.08, 5.44, 12.84], [-3.08, 4.35, 14.38], [-1.54, 7.61, 14.38], [-1.54, 6.53, 15.92], [-3.08, 5.44, 15.92], [-3.08, 4.35, 17.46], [-1.54, 7.61, 17.46], [-1.53, 6.52, 19.01], [-3.08, 5.45, 18.99], [-3.07, 4.35, 20.53], [-1.55, 7.61, 20.56], [-1.58, 6.52, 22.13], [-3.09, 5.42, 22.08], [-3.08, 4.19, 23.57], [-1.68, 7.65, 23.65], [-7.69, 1.95, 6.95], [-0.0, 1.13, 6.71], [-0.0, 0.0, 8.18], [-7.69, 3.29, 8.22], [-7.69, 2.17, 9.79], [-0.0, 1.08, 9.76], [-0.0, 0.0, 11.3], [-7.69, 3.27, 11.31], [-7.69, 2.18, 12.84], [0.0, 1.09, 12.84], [-9.23, 0.0, 14.38], [-7.69, 3.26, 14.38], [-7.69, 2.18, 15.92], [-9.23, 1.09, 15.92], [-9.23, 0.0, 17.46], [-7.69, 3.26, 17.46], [-7.7, 2.18, 19.0], [-0.0, 1.08, 19.02], [-0.02, 0.0, 20.58], [-7.7, 3.24, 20.56], [-7.66, 2.13, 22.12], [-9.23, 1.06, 22.19], [-0.05, 8.6, 23.78], [-7.56, 3.35, 23.55], [-7.69, 6.3, 6.95], [-0.0, 5.48, 6.71], [-0.0, 4.35, 8.18], [-7.69, 7.64, 8.22], [-7.69, 6.52, 9.79], [-0.0, 5.43, 9.76], [-0.0, 4.35, 11.3], [-7.69, 7.62, 11.31], [-7.69, 6.53, 12.84], [0.0, 5.44, 12.84], [-9.23, 4.35, 14.38], [-7.69, 7.61, 14.38], [-7.69, 6.53, 15.92], [-9.23, 5.44, 15.92], [-9.23, 4.35, 17.46], [-7.69, 7.61, 17.46], [-7.71, 6.53, 18.99], [-9.22, 5.43, 18.99], [-9.22, 4.34, 20.52], [-7.71, 7.64, 20.52], [-7.71, 6.54, 22.02], [-0.0, 5.47, 22.09], [-9.21, 4.12, 23.38], [-7.7, 7.57, 23.61], [-1.07, 4.98, 44.94], [-6.35, 2.97, 44.73], [-0.26, 6.76, 45.13], [-0.13, 0.75, 44.6], [-8.18, 8.03, 44.23], [-8.78, 4.33, 44.0], [-6.53, 5.64, 43.29], [-5.68, 1.99, 43.26], [-6.98, 0.63, 42.99], [-7.22, 3.09, 42.12], [-8.73, 7.41, 42.52], [-7.89, 4.83, 42.14], [-1.0, 7.76, 40.95], [-6.38, 5.26, 40.69], [-0.42, 0.84, 40.83], [-9.19, 3.34, 40.26], [-8.02, 1.86, 39.92], [-8.9, 6.94, 39.85], [-6.59, 8.2, 39.13], [-5.71, 4.56, 39.05], [-6.92, 3.13, 38.74], [-7.32, 5.61, 38.12], [-8.68, 1.22, 38.28], [-7.95, 7.38, 38.06], [-1.03, 1.51, 36.78], [-6.37, 7.67, 36.55], [-0.42, 3.29, 36.7], [-9.22, 5.76, 36.11], [-8.02, 4.32, 35.78], [-8.9, 0.7, 35.71], [-6.59, 1.96, 34.99], [-5.71, 7.02, 34.91], [-6.92, 5.59, 34.6], [-7.32, 8.07, 33.98], [-8.68, 3.68, 34.14], [-7.95, 1.14, 33.92], [-1.03, 3.98, 32.64], [-6.37, 1.43, 32.41], [-0.42, 5.75, 32.57], [-9.22, 8.22, 31.97], [-8.02, 6.79, 31.64], [-8.9, 3.16, 31.58], [-6.59, 4.42, 30.85], [-5.75, 0.77, 30.72], [-6.91, 8.0, 30.41], [-7.28, 1.91, 29.74], [-8.66, 6.0, 30.04], [-8.03, 3.64, 29.87], [-0.8, 6.34, 28.33], [-7.8, 2.62, 26.47], [-0.07, 8.12, 28.17], [-0.6, 1.75, 27.66], [-8.25, 0.72, 27.03], [-8.69, 5.2, 27.61], [-6.88, 7.23, 26.59], [-6.09, 2.74, 25.43], [-6.35, 0.88, 24.93], [-6.11, 5.36, 24.76], [-0.03, 0.5, 25.34], [-7.77, 6.21, 25.29], [-5.68, 4.98, 44.94], [-1.73, 2.97, 44.73], [-4.87, 6.76, 45.13], [-4.74, 0.75, 44.6], [-3.56, 8.03, 44.23], [-4.17, 4.33, 44.0], [-1.91, 5.64, 43.29], [-1.07, 1.99, 43.26], [-2.37, 0.63, 42.99], [-2.61, 3.09, 42.12], [-4.12, 7.41, 42.52], [-3.28, 4.83, 42.14], [-5.62, 7.76, 40.95], [-1.76, 5.26, 40.69], [-5.03, 0.84, 40.83], [-4.58, 3.34, 40.26], [-3.4, 1.86, 39.92], [-4.28, 6.94, 39.85], [-1.98, 8.2, 39.13], [-1.09, 4.56, 39.05], [-2.31, 3.13, 38.74], [-2.71, 5.61, 38.12], [-4.07, 1.22, 38.28], [-3.33, 7.38, 38.06], [-5.64, 1.51, 36.78], [-1.76, 7.67, 36.55], [-5.03, 3.29, 36.7], [-4.61, 5.76, 36.11], [-3.4, 4.32, 35.78], [-4.28, 0.7, 35.71], [-1.98, 1.96, 34.99], [-1.09, 7.02, 34.91], [-2.31, 5.59, 34.6], [-2.71, 8.07, 33.98], [-4.07, 3.68, 34.14], [-3.33, 1.14, 33.92], [-5.64, 3.98, 32.64], [-1.76, 1.43, 32.41], [-5.03, 5.75, 32.57], [-4.61, 8.22, 31.97], [-3.4, 6.79, 31.64], [-4.28, 3.16, 31.58], [-1.98, 4.42, 30.85], [-1.15, 0.74, 30.74], [-2.33, 8.01, 30.39], [-2.74, 1.81, 29.75], [-4.11, 6.05, 30.01], [-3.31, 3.6, 29.75], [-5.4, 6.51, 28.44], [-1.64, 4.1, 28.45], [-4.83, 8.27, 28.47], [-5.16, 1.74, 27.08], [-3.46, 0.95, 26.96], [-4.19, 5.78, 27.25], [-1.3, 6.35, 26.36], [-1.07, 3.42, 26.74], [-2.9, 2.78, 26.69], [-3.11, 5.0, 25.01], [-3.26, 0.91, 24.98], [-3.0, 6.83, 25.43]], "relaxed_positions_A": [[-4.62, 1.95, 6.95], [-6.15, 1.13, 6.71], [-6.15, 0.0, 8.18], [-4.62, 3.29, 8.22], [-4.62, 2.17, 9.79], [-6.15, 1.08, 9.76], [-6.15, 0.0, 11.3], [-4.62, 3.27, 11.31], [-4.61, 2.18, 12.84], [-6.15, 1.09, 12.84], [-6.15, 0.0, 14.38], [-4.61, 3.26, 14.38], [-4.61, 2.18, 15.92], [-6.15, 1.09, 15.92], [-6.15, 0.0, 17.46], [-4.61, 3.26, 17.46], [-4.61, 2.17, 18.98], [-6.15, 1.09, 18.99], [-6.15, -0.01, 20.52], [-4.63, 3.26, 20.5], [-4.64, 2.17, 22.05], [-6.15, 1.04, 22.08], [-6.12, 8.63, 23.62], [-4.68, 3.29, 23.51], [-4.62, 6.3, 6.95], [-6.15, 5.48, 6.71], [-6.15, 4.35, 8.18], [-4.62, 7.64, 8.22], [-4.62, 6.52, 9.79], [-6.15, 5.43, 9.76], [-6.15, 4.35, 11.3], [-4.62, 7.62, 11.31], [-4.61, 6.53, 12.84], [-6.15, 5.44, 12.84], [-6.15, 4.35, 14.38], [-4.61, 7.61, 14.38], [-4.61, 6.53, 15.92], [-6.15, 5.44, 15.92], [-6.15, 4.35, 17.46], [-4.61, 7.61, 17.46], [-4.61, 6.53, 18.99], [-6.16, 5.45, 18.97], [-6.16, 4.35, 20.48], [-4.6, 7.63, 20.51], [-4.58, 6.56, 22.07], [-6.14, 5.53, 21.93], [-6.09, 4.42, 23.33], [-4.57, 7.64, 23.57], [-1.54, 1.95, 6.95], [-3.08, 1.13, 6.71], [-3.08, 0.0, 8.18], [-1.54, 3.29, 8.22], [-1.54, 2.17, 9.79], [-3.08, 1.08, 9.76], [-3.08, 0.0, 11.3], [-1.54, 3.27, 11.31], [-1.54, 2.18, 12.84], [-3.08, 1.09, 12.84], [-3.08, 0.0, 14.38], [-1.54, 3.26, 14.38], [-1.54, 2.18, 15.92], [-3.08, 1.09, 15.92], [-3.08, 0.0, 17.46], [-1.54, 3.26, 17.46], [-1.54, 2.18, 19.0], [-3.07, 1.09, 18.99], [-3.07, 0.02, 20.53], [-1.53, 3.24, 20.54], [-1.52, 2.17, 22.13], [-3.08, 1.15, 22.04], [-3.16, 0.08, 23.52], [-1.51, 3.27, 23.6], [-1.54, 6.3, 6.95], [-3.08, 5.48, 6.71], [-3.08, 4.35, 8.18], [-1.54, 7.64, 8.22], [-1.54, 6.52, 9.79], [-3.08, 5.43, 9.76], [-3.08, 4.35, 11.3], [-1.54, 7.62, 11.31], [-1.54, 6.53, 12.84], [-3.08, 5.44, 12.84], [-3.08, 4.35, 14.38], [-1.54, 7.61, 14.38], [-1.54, 6.53, 15.92], [-3.08, 5.44, 15.92], [-3.08, 4.35, 17.46], [-1.54, 7.61, 17.46], [-1.54, 6.53, 19.01], [-3.07, 5.44, 19.0], [-3.07, 4.34, 20.54], [-1.55, 7.61, 20.57], [-1.59, 6.52, 22.14], [-3.09, 5.42, 22.09], [-3.08, 4.21, 23.57], [-1.68, 7.64, 23.68], [-7.69, 1.95, 6.95], [-0.0, 1.13, 6.71], [-0.0, 0.0, 8.18], [-7.69, 3.29, 8.22], [-7.69, 2.17, 9.79], [-0.0, 1.08, 9.76], [-0.0, 0.0, 11.3], [-7.69, 3.27, 11.31], [-7.69, 2.18, 12.84], [0.0, 1.09, 12.84], [-9.23, 0.0, 14.38], [-7.69, 3.26, 14.38], [-7.69, 2.18, 15.92], [-9.23, 1.09, 15.92], [-9.23, 0.0, 17.46], [-7.69, 3.26, 17.46], [-7.7, 2.16, 19.0], [-0.01, 1.08, 19.02], [-0.01, -0.0, 20.59], [-7.7, 3.24, 20.55], [-7.67, 2.13, 22.12], [-9.23, 1.04, 22.21], [-0.05, 8.6, 23.8], [-7.55, 3.34, 23.58], [-7.69, 6.3, 6.95], [-0.0, 5.48, 6.71], [-0.0, 4.35, 8.18], [-7.69, 7.64, 8.22], [-7.69, 6.52, 9.79], [-0.0, 5.43, 9.76], [-0.0, 4.35, 11.3], [-7.69, 7.62, 11.31], [-7.69, 6.53, 12.84], [0.0, 5.44, 12.84], [-9.23, 4.35, 14.38], [-7.69, 7.61, 14.38], [-7.69, 6.53, 15.92], [-9.23, 5.44, 15.92], [-9.23, 4.35, 17.46], [-7.69, 7.61, 17.46], [-7.7, 6.53, 18.99], [-9.23, 5.44, 19.01], [-9.24, 4.33, 20.53], [-7.7, 7.63, 20.53], [-7.7, 6.54, 22.04], [0.0, 5.46, 22.12], [-9.21, 4.11, 23.4], [-7.7, 7.58, 23.63], [-1.06, 4.95, 44.98], [-6.34, 2.94, 44.77], [-0.25, 6.73, 45.17], [-0.12, 0.72, 44.64], [-8.17, 8.0, 44.27], [-8.77, 4.3, 44.04], [-6.52, 5.61, 43.33], [-5.67, 1.96, 43.3], [-6.97, 0.6, 43.03], [-7.21, 3.06, 42.16], [-8.72, 7.38, 42.56], [-7.88, 4.8, 42.18], [-0.99, 7.73, 40.99], [-6.37, 5.23, 40.73], [-0.4, 0.81, 40.87], [-9.18, 3.31, 40.3], [-8.0, 1.83, 39.96], [-8.89, 6.91, 39.89], [-6.58, 8.16, 39.17], [-5.7, 4.53, 39.09], [-6.91, 3.1, 38.78], [-7.31, 5.58, 38.16], [-8.67, 1.18, 38.32], [-7.93, 7.35, 38.1], [-1.02, 1.48, 36.82], [-6.36, 7.64, 36.59], [-0.4, 3.26, 36.74], [-9.21, 5.73, 36.15], [-8.0, 4.29, 35.82], [-8.89, 0.67, 35.75], [-6.58, 1.93, 35.03], [-5.7, 6.99, 34.95], [-6.91, 5.56, 34.64], [-7.31, 8.04, 34.02], [-8.67, 3.65, 34.18], [-7.93, 1.11, 33.96], [-1.02, 3.94, 32.69], [-6.36, 1.4, 32.46], [-0.4, 5.72, 32.61], [-9.21, 8.19, 32.01], [-8.0, 6.76, 31.69], [-8.89, 3.13, 31.62], [-6.58, 4.39, 30.89], [-5.73, 0.73, 30.76], [-6.92, 7.99, 30.47], [-7.27, 1.87, 29.77], [-8.66, 5.99, 30.1], [-8.0, 3.61, 29.92], [-0.8, 6.31, 28.36], [-7.83, 2.61, 26.52], [-0.09, 8.06, 28.16], [-0.58, 1.76, 27.71], [-8.26, 0.74, 27.05], [-8.68, 5.15, 27.67], [-6.83, 7.22, 26.57], [-6.08, 2.74, 25.42], [-6.35, 0.89, 24.95], [-6.07, 5.35, 24.73], [-0.02, 0.47, 25.37], [-7.7, 6.21, 25.29], [-5.67, 4.95, 44.98], [-1.72, 2.94, 44.77], [-4.86, 6.73, 45.17], [-4.73, 0.72, 44.64], [-3.55, 8.0, 44.27], [-4.16, 4.3, 44.04], [-1.9, 5.61, 43.33], [-1.06, 1.96, 43.3], [-2.35, 0.6, 43.03], [-2.6, 3.06, 42.16], [-4.11, 7.38, 42.56], [-3.26, 4.8, 42.18], [-5.61, 7.73, 40.99], [-1.75, 5.23, 40.73], [-5.02, 0.81, 40.87], [-4.56, 3.31, 40.3], [-3.39, 1.83, 39.96], [-4.27, 6.91, 39.89], [-1.96, 8.16, 39.17], [-1.08, 4.53, 39.09], [-2.29, 3.1, 38.78], [-2.7, 5.58, 38.16], [-4.06, 1.18, 38.32], [-3.32, 7.35, 38.1], [-5.63, 1.48, 36.82], [-1.75, 7.64, 36.59], [-5.02, 3.26, 36.74], [-4.6, 5.73, 36.15], [-3.39, 4.29, 35.82], [-4.27, 0.67, 35.75], [-1.96, 1.93, 35.03], [-1.08, 6.99, 34.95], [-2.29, 5.56, 34.64], [-2.7, 8.04, 34.02], [-4.06, 3.65, 34.18], [-3.32, 1.11, 33.96], [-5.63, 3.94, 32.69], [-1.75, 1.4, 32.46], [-5.02, 5.72, 32.61], [-4.6, 8.19, 32.01], [-3.39, 6.76, 31.69], [-4.27, 3.13, 31.62], [-1.96, 4.39, 30.89], [-1.15, 0.72, 30.79], [-2.28, 7.96, 30.46], [-2.73, 1.77, 29.82], [-4.08, 6.02, 30.06], [-3.26, 3.58, 29.78], [-5.36, 6.5, 28.46], [-1.59, 4.04, 28.52], [-4.89, 8.27, 28.59], [-5.13, 1.67, 27.05], [-3.41, 1.0, 26.88], [-4.08, 5.85, 27.31], [-1.3, 6.26, 26.41], [-0.96, 3.46, 26.8], [-2.82, 2.8, 26.71], [-3.11, 5.02, 25.01], [-3.3, 0.97, 24.94], [-2.96, 6.82, 25.47]], "largest_force_eV_per_A": 0.163}, "notes_on_the_results": {"warnings": ["The joined cell has rearranged, moving an atom of O in TeO₂ by 2.6 Å, and another search could end elsewhere.", "The crystals have begun to react or mix, and the values include that. These atoms have lost at least half of their shortest bonds to their own crystal, and are bonded to the other: 3 O of TeO₂ (from Te to Si).", "In the joined cell, through much of the slab of TeO₂, some distances between neighbours have changed by about 0.3 Å beyond any strain, so it may no longer have the structure that is named."]}, "run_times": ["structure search with the learned potential PET-MAD and D3 (264 atoms): 681 s on 16 vCPUs (Intel Xeon).", "r²SCAN+rVV10 potentials and edges of a bulk crystal in our DFT code, 2 runs (2 to 12 atoms): 5 to 6 s each on 16 vCPUs (AMD EPYC, Intel Xeon).", "HSE06 band edges of a bulk crystal in our DFT code, 2 runs (2 to 12 atoms): 8 to 10 s each on 16 vCPUs (AMD EPYC, Intel Xeon).", "r²SCAN+rVV10 relaxation of a slab in our DFT code, 3 runs (120 to 264 atoms): 76 to 1,313 s each on 16 vCPUs (AMD EPYC, Intel Xeon).", "r²SCAN+rVV10 single point of a slab in our DFT code, 3 runs (120 to 264 atoms): 62 to 303 s each on 16 vCPUs (AMD EPYC)."]}